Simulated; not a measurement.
{"formula": "LaMg5Ni", "space_group": "Cmcm", "property": "orbital make-up of the electronic states", "method": {"name": "r²SCAN, with Löwdin's projections of the states", "program": "our DFT code", "known_error": "In our tests on 61 crystals, our DFT code and VASP agreed within 0.05 eV on a centre and 1 point on a share nine times in ten, but another choice of orbitals often changes a share by 10 to 60% of itself, and typically moves a centre by 0.1 eV, or by 0.3 for an early metal's d and 0.7 for a metal's p."}, "notes": ["Our DFT code projects the states on free atoms' orbitals, made orthogonal by Löwdin's method, and our own script averages over energy, so counts and shares are approximate.", "A shell's centre is the mean energy of the middle 80% of its filled states, over all its element's atoms, and its marks are the means around their 10% and 90% points. Its count includes its share of the bonds, so a formally empty shell has one too.", "Energies are from the Fermi level, and states are counted down to −12 eV, or −17 for La 5d. A shell may have gaps between its marks, so its centre is a mean and needn't be a level. Weight in a distant band can pull a mark far out, and the centre too.", "Densities of states are of both spins, and are converged to about 5%, except beside narrow peaks and in dips. Those at the Fermi level are averaged over about 0.1 eV, so beside a steep edge they take in its tail.", "The d shell of La is wide enough to take in part of the neighbours' states, so its weight in the filled states and at the Fermi level can be too high.", "The f shell of La is empty in the free atom, so its count is mixed in from other states, and its weight in the filled states and at the Fermi level depends much on the projection."], "caution": "Some of these results are doubtful; see the notes after them.", "values": {"filled_shells": {"La 5d": {"electrons_per_atom": 3.2, "centre_eV": -1.68, "lower_mark_eV": -3.6, "upper_mark_eV": -0.3}, "La 4f": {"electrons_per_atom": 0.2, "centre_eV": -1.22, "lower_mark_eV": -2.3, "upper_mark_eV": -0.2}, "Ni 3d": {"electrons_per_atom": 9.0, "centre_eV": -1.64, "lower_mark_eV": -2.2, "upper_mark_eV": -0.9}}, "states_at_the_fermi_level_per_eV_per_atom": 0.35, "mean_states_per_eV_per_atom_in_ranges_from_the_fermi_level": {"−1.5 to 0 eV": 0.71, "−0.3 to 0 eV": 0.54, "0 to 0.3 eV": 0.31, "0 to 1.5 eV": 0.5}, "shares_at_the_fermi_level_percent": {"La 5d": 34, "Ni 3d": 11, "La 4f": 3, "the rest": 52}, "states_at_the_fermi_level_per_eV_per_atom_of_its_element": {"La 5d": 0.82, "La 4f": 0.068, "Ni 3d": 0.28}}, "structure": {"cell": {"a": 4.626, "b": 9.94, "c": 13.598}, "sites": [["La", "4c", 0, 0.1087, 0.25], ["Mg", "4a", 0, 0, 0], ["Mg", "8f", 0, 0.2871, 0.5758], ["Mg", "8f", 0, 0.4059, 0.1392], ["Ni", "4c", 0, 0.8428, 0.25]], "relaxed_in": "r²SCAN", "starting_structure": "a guess, made by putting other elements into another crystal's structure, and relaxing or resizing it with learned potentials"}, "ground_state": {"method": "r²SCAN", "program": "our DFT code", "energy_above_hull_meV_per_atom": 7, "magnetic_order": "none"}, "notes_on_the_results": {"notes": ["Within 1.5 eV of the Fermi level the density of states, per eV and atom and averaged over about 0.1 eV, is highest (1.61) at the lower end of that range. Within 1.5 eV of the Fermi level it is lowest (0.28) at +0.10 eV.", "The rest of the states lies in shells that aren't named, such as most elements' outer s, or in no orbital, as between the atoms. At the Fermi level it is so large that the named shells are a poor description. Most metals' empty p shells aren't projected on, so their neighbours' counts and shares take in part of that weight."]}, "run_times": {"this_property": ["Our DFT code, r²SCAN single point with density of states (14 atoms, 243 k-points, 1,280-point k-mesh for the density of states): 41 s on 16 vCPUs (AMD EPYC)."]}}